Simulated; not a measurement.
{"material": "Pnma Bi₂S₃(100) on P4/n SrBr₂(001)", "family": "junctions of semiconductors and insulators", "design": {"substrate": "SrBr2", "film": "Bi2S3", "fit": 1}, "method": "One abrupt interface between two stoichiometric slabs in vacuum, at 0 K, with the film strained to the substrate. Indices are on the axes of each space group's standard setting. Each crystal was relaxed beforehand in r²SCAN+rVV10 in VASP. The learned potential PET-MAD ranked its faces and endings, and with D3 chose the arrangement, and but for magnetic metals and some other magnets set the film's thinning and inner displacements and each slab's far face, which DFT holds as they are. r²SCAN+rVV10 in our DFT code (PAW, 480 eV, dipole correction) relaxed up to 6 Å on each side of the interface, and the same atoms of each slab alone, for up to three pairs of endings. The values are those of the pair with the highest work of separation less the cost of its two cuts, which is the potential's less what the bare slabs gain in DFT. Band edges are those of the unstrained bulk crystals in HSE06, plus any spin–orbit shift, lined up by the atoms' potentials in each slab's middle, and followed to the interface along any field there. The spin–orbit shifts of Bi₂S₃ are HSE06's own, on that build. They're how far the whole zone's edges move, against the mean potential, when the coupling is turned on. The spin–orbit shifts of SrBr₂ are from r²SCAN in VASP.", "check_against_measurements": {"summary": "The valence offsets were compared with published measurements on 103 pairs, whatever face was measured, and the conduction offsets on 40, many of them derived from measured gaps. They were 0.91 and 0.93 eV off (root mean square). Half of the valence offsets were within 0.38 eV, but 19 missed by over 1 eV, and the worst by 3.9 eV. Sorted afterwards, those with a face that is said to be made neutral by a partly filled plane, or with a warning of a field, did no better than predicting no change, and those with a gap of over 6 eV were about 1.2 eV off. The work and the dipole are unchecked. About a fifth of the library was added after this comparison: most of its magnets, ordered alloys and semimetals, every crystal of over 24 atoms, and those with Pr, Nd or a noble gas.", "properties": {"valence offset": {"bar": "missed, with a mean error in a change of 0.92 eV, against a bar of 0.35 and 1.76 for predicting no change", "least_change_taken_as_resolved": "0.95 eV"}, "conduction offset": {"bar": "missed, with a mean error in a change of 0.70 eV, against a bar of 0.35 and 1.42 for predicting no change", "least_change_taken_as_resolved": "0.95 eV"}}}, "warnings": ["Only those faces of SrBr₂ that have small cells were tried, so it may have one of lower energy.", "Nothing tests how far the two crystals would react in time, or whether this interface could be grown. Other faces, endings or oxygen contents can give very different values."], "caution": "Some of these results are doubtful; see the notes after them.", "substrate": {"formula": "SrBr2", "space_group": "P4/n", "lattice_lengths_A": [11.598, 11.598, 7.085], "face": "(001)", "cells_in_the_ending": 1, "outer_planes_before_relaxing": "Br, Br₄ at 0.9 Å, Sr₄ at 1.8 Å, SrBr₄ at 2.7 Å (the cut goes through a plane of Br₂, and leaves it partly filled, with Br)", "on_the_relaxed_bare_face": "each element's outermost atom lies at a depth of 0.0 Å for Br and 1.8 Å for Sr", "hse06_gap_eV": 5.51, "r2scan_rvv10_gap_without_spin_orbit_coupling_eV": 5.03, "spin_orbit_coupling_included": true, "bare_ionisation_energy_eV": 7.26, "bare_electron_affinity_eV": 1.75}, "film": {"formula": "Bi2S3", "space_group": "Pnma", "lattice_lengths_A": [11.379, 3.986, 11.102], "face": "(100)", "cells_in_the_ending": 1, "outer_planes_before_relaxing": "S, Bi at 0.6 Å, S at 1.0 Å, S at 1.9 Å", "on_the_relaxed_bare_face": "each element's outermost atom lies at a depth of 0.0 Å for S and 0.7 Å for Bi", "note": "The lattice lengths are the unstrained crystal's, and the bare levels the strained film's.", "hse06_gap_eV": 1.47, "r2scan_rvv10_gap_without_spin_orbit_coupling_eV": 1.64, "spin_orbit_coupling_included": true, "bare_ionisation_energy_eV": 6.12, "bare_electron_affinity_eV": 4.66}, "fit": "3 cells of Bi₂S₃(100) on 1 of SrBr₂(001), with [010] along [100], in 134.5 Å² and 210 atoms; the film is strained by +4.5% and −3.0% in the plane and −0.2% along its normal", "values": {"valence_offset_eV": 0.78, "conduction_offset_eV": -3.26, "work_of_separation_J_per_m2": 0.43, "shortest_distance_across_A": 3.06, "interface_dipole_eV": -0.36, "alignment": "straddling (type I), with the lower conduction edge in Bi₂S₃ and the higher valence edge in Bi₂S₃"}, "standard_errors": {}, "definitions": {"valence_offset_eV": "The film's valence edge less the substrate's.", "conduction_offset_eV": "The film's conduction edge less the substrate's.", "work_of_separation_J_per_m2": "The energy to part the interface into two relaxed slabs, with the film still strained.", "shortest_distance_across_A": "The shortest distance between an atom of the substrate and one of the film.", "interface_dipole_eV": "How far joining raises the film's levels against the substrate's, from where a common vacuum level puts them."}, "search": ["the learned potential PET-MAD, with D3's dispersion, relaxed 32 placings, and has a work of separation of 0.45 J/m² for this one", "SrBr₂ ends, before relaxing and in one cell of its face, in Br, Br₄ at 0.9 Å, Sr₄ at 1.8 Å, SrBr₄ at 2.7 Å (the cut goes through a plane of Br₂, and leaves it partly filled, with Br)", "Bi₂S₃ ends, before relaxing and in one cell of its face, in S, Bi at 0.6 Å, S at 1.0 Å, S at 1.9 Å"], "other_endings": [], "bonding": "shortest distance across 3.06 Å (S–Sr, the film's atom first); contacts within 1.17 times their covalent radii and 0.7 Å of both atoms' shortest: S–Sr 3.0 per nm² at 3.06–3.31 Å, Bi–Br 0.7 per nm² at 3.09 Å, Bi–Sr 0.7 per nm² at 3.98 Å", "structure": {"cell_A": [[11.598, 0.0, 0.0], [0.0, 11.598, 0.0], [0.0, 0.0, 57.6]], "symbols": "Br Br Br Br Br Sr Sr Sr Sr Sr Br Br Br Br Br Br Br Br Br Br Sr Sr Sr Sr Sr Br Br Br Br Br Br Br Br Br Br Sr Sr Sr Sr Sr Br Br Br Br Br Br Br Br Br Br Sr Sr Sr Sr Sr Br Br Br Br Br Br Br Br Br Br Sr Sr Sr Sr Sr Br Br Br Br Br Br Br Br Br Br Sr Sr Sr Sr Sr Br Br Br Br Br S Bi S S Bi Bi S S Bi S S Bi S S Bi Bi S S Bi S S Bi S S Bi Bi S S Bi S S Bi S S Bi Bi S S Bi S S Bi S S Bi Bi S S Bi S S Bi S S Bi Bi S S Bi S S Bi S S Bi Bi S S Bi S S Bi S S Bi Bi S S Bi S S Bi S S Bi Bi S S Bi S S Bi S S Bi Bi S S Bi S S Bi S S Bi Bi S S Bi S S Bi S S Bi Bi S S Bi S", "substrate_atoms": 90, "positions_from_the_learned_potential_A": [[5.8, 5.8, 6.89], [9.19, 6.78, 8.11], [10.69, 3.17, 8.14], [2.41, 4.82, 8.11], [0.92, 8.43, 8.15], [9.74, 9.61, 9.08], [7.63, 4.19, 8.73], [1.85, 1.99, 9.07], [3.97, 7.41, 8.73], [11.6, 5.8, 9.68], [8.17, 1.0, 9.75], [4.79, 2.44, 9.81], [3.43, 10.6, 9.75], [6.81, 9.16, 9.81], [5.8, 5.8, 10.58], [0.0, 11.6, 10.44], [9.15, 4.77, 11.41], [0.99, 3.41, 11.57], [2.44, 6.83, 11.41], [10.6, 8.19, 11.57], [5.8, 0.0, 11.54], [7.64, 7.52, 12.36], [9.84, 1.86, 12.31], [3.95, 4.09, 12.36], [1.76, 9.74, 12.31], [8.25, 10.51, 13.2], [6.89, 2.45, 13.2], [3.35, 1.09, 13.2], [4.71, 9.15, 13.2], [5.8, 5.8, 14.1], [0.0, 0.0, 14.1], [9.15, 6.89, 15.0], [10.51, 3.35, 15.0], [2.45, 4.71, 15.0], [1.09, 8.25, 15.0], [9.72, 9.88, 15.88], [7.52, 3.92, 15.88], [1.88, 1.72, 15.88], [4.08, 7.68, 15.88], [0.0, 5.8, 16.64], [8.21, 1.02, 16.89], [4.78, 2.41, 16.89], [3.39, 10.58, 16.89], [6.82, 9.18, 16.89], [5.8, 5.8, 17.64], [0.0, 0.0, 17.64], [9.18, 4.78, 18.4], [1.02, 3.39, 18.4], [2.41, 6.82, 18.4], [10.58, 8.21, 18.4], [5.8, 0.0, 18.65], [7.68, 7.52, 19.4], [9.88, 1.88, 19.4], [3.92, 4.08, 19.4], [1.72, 9.72, 19.4], [8.25, 10.51, 20.28], [6.89, 2.45, 20.28], [3.35, 1.09, 20.28], [4.71, 9.15, 20.28], [5.8, 5.8, 21.19], [0.0, 0.0, 21.19], [9.15, 6.89, 22.09], [10.51, 3.35, 22.09], [2.45, 4.71, 22.09], [1.09, 8.25, 22.09], [9.76, 9.85, 22.9], [7.42, 3.82, 23.06], [1.82, 1.78, 22.94], [4.03, 7.61, 23.01], [0.01, 5.79, 23.74], [8.29, 0.93, 23.79], [4.7, 2.35, 23.89], [3.35, 10.59, 23.77], [6.78, 9.13, 23.63], [5.6, 5.64, 24.92], [11.57, 0.05, 24.71], [9.24, 4.76, 25.42], [1.13, 3.37, 25.58], [2.23, 6.97, 25.5], [10.55, 8.26, 25.47], [5.87, 11.51, 25.46], [7.66, 7.52, 26.05], [9.84, 1.79, 26.58], [4.01, 3.62, 26.82], [1.83, 9.95, 26.33], [8.19, 10.48, 27.23], [6.89, 2.45, 26.82], [3.58, 0.64, 27.41], [4.86, 8.88, 26.82], [0.06, 11.6, 28.33], [1.62, 0.0, 50.71], [11.29, 1.68, 49.98], [11.29, 8.56, 49.84], [1.62, 3.74, 48.8], [1.62, 9.77, 48.6], [11.29, 5.89, 47.96], [11.29, 0.75, 47.62], [1.62, 7.37, 46.84], [1.63, 2.57, 46.45], [11.29, 4.44, 45.77], [1.62, 10.23, 45.0], [11.28, 8.39, 44.37], [11.28, 1.57, 43.97], [1.62, 6.56, 43.12], [1.62, 0.18, 42.81], [11.29, 4.28, 42.32], [11.28, 9.5, 42.01], [1.62, 2.89, 41.16], [1.62, 7.67, 40.76], [11.28, 5.83, 40.13], [1.62, 0.03, 39.32], [11.29, 1.86, 38.69], [11.29, 8.7, 38.29], [1.62, 3.71, 37.44], [1.62, 10.08, 37.12], [11.29, 5.98, 36.64], [11.29, 0.76, 36.32], [1.62, 7.38, 35.48], [1.62, 2.6, 35.08], [11.29, 4.43, 34.44], [1.62, 10.3, 33.63], [11.28, 8.41, 33.1], [11.27, 1.6, 32.51], [1.61, 6.59, 31.82], [1.6, 0.19, 31.35], [11.29, 4.1, 30.83], [11.32, 9.47, 30.75], [1.7, 2.91, 29.7], [1.6, 7.49, 29.45], [11.27, 5.86, 28.72], [9.36, 0.0, 50.71], [7.43, 1.68, 49.98], [7.42, 8.56, 49.84], [9.36, 3.74, 48.8], [9.35, 9.77, 48.6], [7.42, 5.89, 47.96], [7.43, 0.75, 47.62], [9.35, 7.37, 46.84], [9.36, 2.57, 46.45], [7.42, 4.44, 45.77], [9.35, 10.23, 45.0], [7.42, 8.39, 44.37], [7.42, 1.57, 43.97], [9.35, 6.56, 43.12], [9.35, 0.18, 42.81], [7.42, 4.28, 42.32], [7.42, 9.5, 42.01], [9.35, 2.89, 41.16], [9.35, 7.67, 40.76], [7.42, 5.83, 40.13], [9.35, 0.03, 39.32], [7.42, 1.86, 38.69], [7.42, 8.7, 38.29], [9.35, 3.71, 37.44], [9.35, 10.08, 37.12], [7.42, 5.98, 36.64], [7.42, 0.76, 36.32], [9.35, 7.38, 35.48], [9.35, 2.6, 35.08], [7.42, 4.43, 34.44], [9.35, 10.3, 33.63], [7.42, 8.36, 33.05], [7.45, 1.65, 32.45], [9.34, 6.59, 31.82], [9.39, 0.1, 31.38], [7.43, 4.06, 30.78], [7.43, 9.51, 30.7], [9.39, 2.83, 29.52], [9.41, 7.71, 29.54], [7.43, 6.01, 28.67], [5.49, 0.0, 50.71], [3.56, 1.68, 49.98], [3.56, 8.56, 49.84], [5.49, 3.74, 48.8], [5.49, 9.77, 48.6], [3.56, 5.89, 47.96], [3.56, 0.75, 47.62], [5.49, 7.37, 46.84], [5.49, 2.57, 46.45], [3.56, 4.44, 45.77], [5.49, 10.23, 45.0], [3.55, 8.39, 44.37], [3.55, 1.57, 43.97], [5.49, 6.56, 43.12], [5.48, 0.18, 42.81], [3.55, 4.28, 42.32], [3.55, 9.5, 42.01], [5.49, 2.89, 41.16], [5.49, 7.67, 40.76], [3.55, 5.83, 40.13], [5.49, 0.03, 39.32], [3.56, 1.86, 38.69], [3.56, 8.7, 38.29], [5.49, 3.71, 37.44], [5.49, 10.08, 37.12], [3.55, 5.98, 36.64], [3.56, 0.76, 36.32], [5.49, 7.38, 35.48], [5.49, 2.6, 35.08], [3.55, 4.43, 34.44], [5.5, 10.3, 33.63], [3.54, 8.46, 33.02], [3.55, 1.57, 32.58], [5.52, 6.52, 31.94], [5.48, 0.14, 31.41], [3.53, 4.13, 31.13], [3.54, 9.57, 30.64], [5.36, 2.93, 29.7], [5.49, 7.64, 29.62], [3.57, 5.81, 28.91]], "relaxed_positions_A": [[5.8, 5.8, 6.89], [9.19, 6.78, 8.11], [10.69, 3.17, 8.14], [2.41, 4.82, 8.11], [0.92, 8.43, 8.15], [9.74, 9.61, 9.08], [7.63, 4.19, 8.73], [1.85, 1.99, 9.07], [3.97, 7.41, 8.73], [11.6, 5.8, 9.68], [8.17, 1.0, 9.75], [4.79, 2.44, 9.81], [3.43, 10.6, 9.75], [6.81, 9.16, 9.81], [5.8, 5.8, 10.58], [0.0, 11.6, 10.44], [9.15, 4.77, 11.41], [0.99, 3.41, 11.57], [2.44, 6.83, 11.41], [10.6, 8.19, 11.57], [5.8, 0.0, 11.54], [7.64, 7.52, 12.36], [9.84, 1.86, 12.31], [3.95, 4.09, 12.36], [1.76, 9.74, 12.31], [8.25, 10.51, 13.2], [6.89, 2.45, 13.2], [3.35, 1.09, 13.2], [4.71, 9.15, 13.2], [5.8, 5.8, 14.1], [0.0, 0.0, 14.1], [9.15, 6.89, 15.0], [10.51, 3.35, 15.0], [2.45, 4.71, 15.0], [1.09, 8.25, 15.0], [9.72, 9.88, 15.88], [7.52, 3.92, 15.88], [1.88, 1.72, 15.88], [4.08, 7.68, 15.88], [0.0, 5.8, 16.64], [8.21, 1.02, 16.89], [4.78, 2.41, 16.89], [3.39, 10.58, 16.89], [6.82, 9.18, 16.89], [5.8, 5.8, 17.64], [0.0, 0.0, 17.64], [9.18, 4.78, 18.4], [1.02, 3.39, 18.4], [2.41, 6.82, 18.4], [10.58, 8.21, 18.4], [5.8, 0.0, 18.65], [7.68, 7.52, 19.4], [9.88, 1.88, 19.4], [3.92, 4.08, 19.4], [1.72, 9.72, 19.4], [8.25, 10.51, 20.28], [6.89, 2.45, 20.28], [3.35, 1.09, 20.28], [4.71, 9.15, 20.28], [5.8, 5.8, 21.19], [0.0, 0.0, 21.19], [9.15, 6.89, 22.09], [10.51, 3.35, 22.09], [2.45, 4.71, 22.09], [1.09, 8.25, 22.09], [9.77, 9.86, 22.89], [7.43, 3.82, 23.04], [1.82, 1.77, 22.92], [4.02, 7.61, 22.99], [0.01, 5.79, 23.72], [8.29, 0.93, 23.8], [4.69, 2.35, 23.9], [3.36, 10.59, 23.78], [6.78, 9.13, 23.63], [5.6, 5.64, 24.91], [11.58, 0.05, 24.71], [9.24, 4.77, 25.41], [1.11, 3.36, 25.58], [2.24, 6.95, 25.52], [10.56, 8.26, 25.49], [5.87, 11.51, 25.46], [7.66, 7.51, 26.02], [9.84, 1.79, 26.54], [4.0, 3.62, 26.77], [1.82, 9.95, 26.32], [8.19, 10.45, 27.25], [6.89, 2.46, 26.82], [3.59, 0.64, 27.44], [4.86, 8.86, 26.83], [0.05, 11.62, 28.34], [1.63, 0.01, 50.69], [11.3, 1.69, 49.96], [11.29, 8.56, 49.82], [1.63, 3.74, 48.78], [1.63, 9.78, 48.58], [11.29, 5.89, 47.94], [11.3, 0.76, 47.6], [1.63, 7.37, 46.82], [1.63, 2.57, 46.43], [11.3, 4.44, 45.75], [1.63, 10.24, 44.98], [11.29, 8.4, 44.35], [11.29, 1.58, 43.95], [1.63, 6.56, 43.1], [1.63, 0.18, 42.78], [11.29, 4.29, 42.3], [11.29, 9.51, 41.99], [1.63, 2.89, 41.14], [1.63, 7.67, 40.74], [11.29, 5.84, 40.11], [1.63, 0.03, 39.3], [11.3, 1.87, 38.67], [11.29, 8.7, 38.27], [1.63, 3.71, 37.42], [1.63, 10.09, 37.1], [11.29, 5.98, 36.62], [11.29, 0.77, 36.3], [1.63, 7.39, 35.46], [1.63, 2.6, 35.06], [11.29, 4.44, 34.42], [1.61, 10.32, 33.62], [11.29, 8.43, 33.09], [11.28, 1.6, 32.51], [1.61, 6.61, 31.81], [1.6, 0.19, 31.33], [11.28, 4.11, 30.81], [11.32, 9.49, 30.75], [1.7, 2.91, 29.7], [1.6, 7.47, 29.42], [11.27, 5.85, 28.71], [9.36, 0.01, 50.69], [7.43, 1.69, 49.96], [7.43, 8.56, 49.82], [9.36, 3.74, 48.78], [9.36, 9.78, 48.58], [7.43, 5.89, 47.94], [7.43, 0.76, 47.6], [9.36, 7.37, 46.82], [9.36, 2.57, 46.43], [7.43, 4.44, 45.75], [9.36, 10.24, 44.98], [7.42, 8.4, 44.35], [7.42, 1.58, 43.95], [9.36, 6.56, 43.1], [9.36, 0.18, 42.78], [7.43, 4.29, 42.3], [7.42, 9.51, 41.99], [9.36, 2.89, 41.14], [9.36, 7.67, 40.74], [7.42, 5.84, 40.11], [9.36, 0.03, 39.3], [7.43, 1.87, 38.67], [7.43, 8.7, 38.27], [9.36, 3.71, 37.42], [9.36, 10.09, 37.1], [7.43, 5.98, 36.62], [7.43, 0.77, 36.3], [9.36, 7.39, 35.46], [9.36, 2.6, 35.06], [7.43, 4.44, 34.42], [9.35, 10.31, 33.63], [7.42, 8.36, 33.03], [7.45, 1.65, 32.47], [9.35, 6.61, 31.82], [9.4, 0.11, 31.38], [7.43, 4.08, 30.76], [7.43, 9.51, 30.69], [9.38, 2.83, 29.52], [9.4, 7.71, 29.53], [7.44, 6.0, 28.67], [5.5, 0.01, 50.69], [3.57, 1.69, 49.96], [3.56, 8.56, 49.82], [5.5, 3.74, 48.78], [5.5, 9.78, 48.58], [3.56, 5.89, 47.94], [3.57, 0.76, 47.6], [5.49, 7.37, 46.82], [5.5, 2.57, 46.43], [3.56, 4.44, 45.75], [5.49, 10.24, 44.98], [3.56, 8.4, 44.35], [3.56, 1.58, 43.95], [5.49, 6.56, 43.1], [5.49, 0.18, 42.78], [3.56, 4.29, 42.3], [3.56, 9.51, 41.99], [5.49, 2.89, 41.14], [5.49, 7.67, 40.74], [3.56, 5.84, 40.11], [5.5, 0.03, 39.3], [3.57, 1.87, 38.67], [3.56, 8.7, 38.27], [5.49, 3.71, 37.42], [5.49, 10.09, 37.1], [3.56, 5.98, 36.62], [3.56, 0.77, 36.3], [5.49, 7.39, 35.46], [5.49, 2.6, 35.06], [3.56, 4.44, 34.42], [5.5, 10.31, 33.62], [3.54, 8.48, 32.99], [3.55, 1.57, 32.58], [5.51, 6.54, 31.95], [5.47, 0.16, 31.42], [3.53, 4.14, 31.11], [3.55, 9.58, 30.63], [5.37, 2.93, 29.71], [5.49, 7.64, 29.6], [3.58, 5.8, 28.9]], "largest_force_eV_per_A": 0.048}, "notes_on_the_results": {"warnings": ["SrBr₂'s bare levels, and so the dipole, are those of its partly filled plane, and may be far from a real surface's. So may the line-up, where the crystals hardly bond.", "The comparison with measurements had no search of the whole zone, and took every spin–orbit shift from r²SCAN, so it doesn't test how the edges of Bi₂S₃ are found here."]}, "run_times": ["structure search with the learned potential PET-MAD and D3 (210 atoms): 369 s on 16 vCPUs (AMD EPYC).", "r²SCAN+rVV10 potentials and edges of a bulk crystal in our DFT code, 2 runs (20 to 30 atoms): 10 to 19 s each on 16 vCPUs (Intel Xeon).", "HSE06 band edges of a bulk crystal in our DFT code, 2 runs (20 to 30 atoms): 10 to 23 s each on 60 vCPUs (AMD EPYC).", "r²SCAN+rVV10 relaxation of a slab in our DFT code, 3 runs (90 to 210 atoms): 64 to 567 s each on 16 vCPUs (AMD EPYC, Intel Xeon).", "r²SCAN+rVV10 single point of a slab in our DFT code, 3 runs (90 to 210 atoms): 49 to 277 s each on 16 vCPUs (AMD EPYC, Intel Xeon).", "HSE06 band edges of SrBr₂, at listed points and over the zone, in our DFT code (30 atoms): 32 s on 16 vCPUs (AMD EPYC).", "HSE06 band edges of Bi₂S₃, at listed points and over the zone, in our DFT code (20 atoms): 26 s on 16 vCPUs (AMD EPYC).", "HSE06 band edges of Bi₂S₃ over the zone, without and with spin–orbit coupling, each started from r²SCAN, in our DFT code (20 atoms): 191 s on 16 vCPUs (Intel Xeon)."]}